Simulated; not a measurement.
{"series": "Interstitials diffusing along the Σ3 (112)[1-10] symmetric tilt boundary of Al3Sc (L12)", "what_changes": "the moving element", "about": "These values are gathered from the members' own records, and the series may have further members that aren't given here. A pair of members is compared in the methods that have both. The methods disagree on it if two put it in opposite orders, each by more than any stated margin, and it's otherwise too close to tell if one is within that margin. Signs are counted likewise. A percentage is null where the mean size is within the margin. Agreement between methods doesn't show that they're right.", "quantities": [{"quantity": "migration barrier in the easiest direction, in eV", "methods_and_checks": ["r²SCAN forms and saddles in the DFT code, from a learned potential's search, with the other methods as single points on those structures, scaled to their own lattices. They're at 0 K, with one defect in a small periodic cell. Each migration barrier counts from the lowest state in its own cell, so a boundary that binds the mover can have a higher one than the crystal and still carry more. A migration barrier leaves out the cost of forming the defect. Antisites weren't sought beside a guest, while one of the host's own defects stands for any small group that was found with that atom less or more. Too few measurements could be compared to pass or fail our migration barriers in conducting compounds. The mean error of r²SCAN was 1.56 eV for 3 loosely measured activation energies of guests in films of TiN (205% of their size, with all of ours too high). Such measurements disagree widely, and a film may have open gaps between its grains."], "members": [{"member": "H as an interstitial", "r²SCAN": 0.56, "PBEsol": 0.52, "RPBE": 0.51}, {"member": "B as an interstitial", "r²SCAN": 1.4, "PBEsol": 1.33, "RPBE": 1.23}, {"member": "C as an interstitial", "r²SCAN": 1.34, "PBEsol": 1.39, "RPBE": 1.21}, {"member": "N as an interstitial", "r²SCAN": 1.29, "PBEsol": 1.23, "RPBE": 1.12}, {"member": "O as an interstitial", "r²SCAN": 1.26, "PBEsol": 1.21, "RPBE": 1.11}, {"member": "F as an interstitial", "r²SCAN": 0.72, "PBEsol": 0.64, "RPBE": 0.57}, {"member": "the Al interstitial", "r²SCAN": 0.6, "PBEsol": 0.67, "RPBE": 0.51}, {"member": "the Sc interstitial", "note": "In the perfect crystal its lowest form is Sc on Al and what that has displaced, which in r²SCAN is 0.26 eV under the lowest listed one with no antisite. For the Sc interstitial, at the boundary: its route along [1-10] passes a form with an atom on another element's site, and such routes weren't sought systematically.", "r²SCAN": 2.39, "PBEsol": 2.39, "RPBE": 2.08}], "agreement": {"margin": 0.05, "all methods": {"on_each_member's_sign": {"agree": 8, "disagree": 0}, "on_each_pair's_order": {"agree": 23, "disagree": 1, "too_close_to_tell": 4}}, "PBEsol against r²SCAN": {"on_each_member's_sign": {"agree": 8, "disagree": 0}, "on_each_pair's_order": {"agree": 23, "disagree": 1, "too_close_to_tell": 4}, "mean_difference": -0.0225, "mean_absolute_difference_as_percent_of_the_mean_size": 4.4, "mean_absolute_difference_in_changes_between_members_as_percent_of_their_mean_size": 9.8}, "RPBE against r²SCAN": {"on_each_member's_sign": {"agree": 8, "disagree": 0}, "on_each_pair's_order": {"agree": 24, "disagree": 0, "too_close_to_tell": 4}, "mean_difference": -0.152, "mean_absolute_difference_as_percent_of_the_mean_size": 12.8, "mean_absolute_difference_in_changes_between_members_as_percent_of_their_mean_size": 12.5}}}, {"quantity": "segregation energy of the lowest state, in eV (negative where it's bound)", "methods_and_checks": ["r²SCAN forms and saddles in the DFT code, from a learned potential's search, with the other methods as single points on those structures, scaled to their own lattices. They're at 0 K, with one defect in a small periodic cell. Each migration barrier counts from the lowest state in its own cell, so a boundary that binds the mover can have a higher one than the crystal and still carry more. A migration barrier leaves out the cost of forming the defect. Antisites weren't sought beside a guest, while one of the host's own defects stands for any small group that was found with that atom less or more. Too few measurements could be compared to pass or fail our migration barriers in conducting compounds. The mean error of r²SCAN was 1.56 eV for 3 loosely measured activation energies of guests in films of TiN (205% of their size, with all of ours too high). Such measurements disagree widely, and a film may have open gaps between its grains."], "members": [{"member": "H as an interstitial", "r²SCAN": -0.74, "PBEsol": -0.69, "RPBE": -0.68}, {"member": "B as an interstitial", "r²SCAN": -1.2, "PBEsol": -1.16, "RPBE": -1.0}, {"member": "C as an interstitial", "r²SCAN": -0.79, "PBEsol": -0.71, "RPBE": -0.68}, {"member": "N as an interstitial", "r²SCAN": -0.98, "PBEsol": -0.88, "RPBE": -0.84}, {"member": "O as an interstitial", "r²SCAN": -1.23, "PBEsol": -1.12, "RPBE": -1.04}, {"member": "F as an interstitial", "r²SCAN": -1.12, "PBEsol": -1.01, "RPBE": -0.99}, {"member": "the Al interstitial", "r²SCAN": -2.15, "PBEsol": -2.19, "RPBE": -1.92}, {"member": "the Sc interstitial", "note": "In the perfect crystal its lowest form is Sc on Al and what that has displaced, which in r²SCAN is 0.26 eV under the lowest listed one with no antisite. For the Sc interstitial, at the boundary: its route along [1-10] passes a form with an atom on another element's site, and such routes weren't sought systematically. For the Sc interstitial, in the perfect crystal: its lowest form has an atom on another element's site, and might come apart. For the Sc interstitial, in the perfect crystal: its route in any direction passes a form with an atom on another element's site, and such routes weren't sought systematically.", "r²SCAN": -3.51, "PBEsol": -3.35, "RPBE": -3.01}], "agreement": {"margin": 0.05, "all methods": {"on_each_member's_sign": {"agree": 8, "disagree": 0}, "on_each_pair's_order": {"agree": 24, "disagree": 0, "too_close_to_tell": 4}}, "PBEsol against r²SCAN": {"on_each_member's_sign": {"agree": 8, "disagree": 0}, "on_each_pair's_order": {"agree": 26, "disagree": 0, "too_close_to_tell": 2}, "mean_difference": 0.0762, "mean_absolute_difference_as_percent_of_the_mean_size": 5.9, "mean_absolute_difference_in_changes_between_members_as_percent_of_their_mean_size": 7.2}, "RPBE against r²SCAN": {"on_each_member's_sign": {"agree": 8, "disagree": 0}, "on_each_pair's_order": {"agree": 24, "disagree": 0, "too_close_to_tell": 4}, "mean_difference": 0.195, "mean_absolute_difference_as_percent_of_the_mean_size": 13.3, "mean_absolute_difference_in_changes_between_members_as_percent_of_their_mean_size": 14.6}}}, {"quantity": "migration barrier in the easiest direction less the perfect crystal's, in eV", "methods_and_checks": ["r²SCAN forms and saddles in the DFT code, from a learned potential's search, with the other methods as single points on those structures, scaled to their own lattices. They're at 0 K, with one defect in a small periodic cell. Each migration barrier counts from the lowest state in its own cell, so a boundary that binds the mover can have a higher one than the crystal and still carry more. A migration barrier leaves out the cost of forming the defect. Antisites weren't sought beside a guest, while one of the host's own defects stands for any small group that was found with that atom less or more. Too few measurements could be compared to pass or fail our migration barriers in conducting compounds. The mean error of r²SCAN was 1.56 eV for 3 loosely measured activation energies of guests in films of TiN (205% of their size, with all of ours too high). Such measurements disagree widely, and a film may have open gaps between its grains."], "members": [{"member": "H as an interstitial", "r²SCAN": 0.41, "PBEsol": 0.32, "RPBE": 0.36}, {"member": "B as an interstitial", "r²SCAN": -0.33, "PBEsol": -0.31, "RPBE": -0.34}, {"member": "C as an interstitial", "r²SCAN": -0.63, "PBEsol": -0.51, "RPBE": -0.55}, {"member": "N as an interstitial", "r²SCAN": 0.23, "PBEsol": 0.13, "RPBE": 0.22}, {"member": "O as an interstitial", "r²SCAN": 0.67, "PBEsol": 0.78, "RPBE": 0.59}, {"member": "F as an interstitial", "r²SCAN": 0.13, "PBEsol": 0.14, "RPBE": 0.08}, {"member": "the Al interstitial", "r²SCAN": 0.52, "PBEsol": 0.63, "RPBE": 0.46}, {"member": "the Sc interstitial", "note": "In the perfect crystal its lowest form is Sc on Al and what that has displaced, which in r²SCAN is 0.26 eV under the lowest listed one with no antisite. For the Sc interstitial, at the boundary: its route along [1-10] passes a form with an atom on another element's site, and such routes weren't sought systematically. For the Sc interstitial, in the perfect crystal: its lowest form has an atom on another element's site, and might come apart. For the Sc interstitial, in the perfect crystal: its route in any direction passes a form with an atom on another element's site, and such routes weren't sought systematically.", "r²SCAN": 1.59, "PBEsol": 1.57, "RPBE": 1.3}], "agreement": {"margin": 0.05, "all methods": {"on_each_member's_sign": {"agree": 8, "disagree": 0}, "on_each_pair's_order": {"agree": 27, "disagree": 0, "too_close_to_tell": 1}}, "PBEsol against r²SCAN": {"on_each_member's_sign": {"agree": 8, "disagree": 0}, "on_each_pair's_order": {"agree": 27, "disagree": 0, "too_close_to_tell": 1}, "mean_difference": 0.02, "mean_absolute_difference_as_percent_of_the_mean_size": 12.9, "mean_absolute_difference_in_changes_between_members_as_percent_of_their_mean_size": 13.4}, "RPBE against r²SCAN": {"on_each_member's_sign": {"agree": 8, "disagree": 0}, "on_each_pair's_order": {"agree": 28, "disagree": 0}, "mean_difference": -0.0588, "mean_absolute_difference_as_percent_of_the_mean_size": 14.0, "mean_absolute_difference_in_changes_between_members_as_percent_of_their_mean_size": 14.1}}}, {"quantity": "activation energy of that mover's dilute flux in the easiest direction less the perfect crystal's, in eV (with the segregation energy counted)", "methods_and_checks": ["r²SCAN forms and saddles in the DFT code, from a learned potential's search, with the other methods as single points on those structures, scaled to their own lattices. They're at 0 K, with one defect in a small periodic cell. Each migration barrier counts from the lowest state in its own cell, so a boundary that binds the mover can have a higher one than the crystal and still carry more. A migration barrier leaves out the cost of forming the defect. Antisites weren't sought beside a guest, while one of the host's own defects stands for any small group that was found with that atom less or more. Too few measurements could be compared to pass or fail our migration barriers in conducting compounds. The mean error of r²SCAN was 1.56 eV for 3 loosely measured activation energies of guests in films of TiN (205% of their size, with all of ours too high). Such measurements disagree widely, and a film may have open gaps between its grains."], "members": [{"member": "H as an interstitial", "r²SCAN": -0.34, "PBEsol": -0.37, "RPBE": -0.32}, {"member": "B as an interstitial", "r²SCAN": -1.54, "PBEsol": -1.47, "RPBE": -1.34}, {"member": "C as an interstitial", "r²SCAN": -1.42, "PBEsol": -1.23, "RPBE": -1.23}, {"member": "N as an interstitial", "r²SCAN": -0.75, "PBEsol": -0.75, "RPBE": -0.62}, {"member": "O as an interstitial", "r²SCAN": -0.56, "PBEsol": -0.34, "RPBE": -0.45}, {"member": "F as an interstitial", "r²SCAN": -0.99, "PBEsol": -0.87, "RPBE": -0.92}, {"member": "the Al interstitial", "r²SCAN": -1.63, "PBEsol": -1.56, "RPBE": -1.46}, {"member": "the Sc interstitial", "note": "In the perfect crystal its lowest form is Sc on Al and what that has displaced, which in r²SCAN is 0.26 eV under the lowest listed one with no antisite. For the Sc interstitial, at the boundary: its route along [1-10] passes a form with an atom on another element's site, and such routes weren't sought systematically. For the Sc interstitial, in the perfect crystal: its lowest form has an atom on another element's site, and might come apart. For the Sc interstitial, in the perfect crystal: its route in any direction passes a form with an atom on another element's site, and such routes weren't sought systematically.", "r²SCAN": -1.91, "PBEsol": -1.78, "RPBE": -1.71}], "agreement": {"margin": 0.05, "all methods": {"on_each_member's_sign": {"agree": 8, "disagree": 0}, "on_each_pair's_order": {"agree": 27, "disagree": 0, "too_close_to_tell": 1}}, "PBEsol against r²SCAN": {"on_each_member's_sign": {"agree": 8, "disagree": 0}, "on_each_pair's_order": {"agree": 27, "disagree": 0, "too_close_to_tell": 1}, "mean_difference": 0.0962, "mean_absolute_difference_as_percent_of_the_mean_size": 9.1, "mean_absolute_difference_in_changes_between_members_as_percent_of_their_mean_size": 15.3}, "RPBE against r²SCAN": {"on_each_member's_sign": {"agree": 8, "disagree": 0}, "on_each_pair's_order": {"agree": 28, "disagree": 0}, "mean_difference": 0.136, "mean_absolute_difference_as_percent_of_the_mean_size": 11.9, "mean_absolute_difference_in_changes_between_members_as_percent_of_their_mean_size": 11.4}}}]}